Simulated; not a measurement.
{"property": "local vibrational modes of a defect", "host": "4H-SiC", "formula": "SiC", "defect": "an interstitial H paired with an interstitial N", "symbol": "H_i–N_i", "charge": "+1", "space_group_of_the_host": "P6_3mc", "series": ["Local modes of an interstitial H paired with another defect, in 4H-SiC", "Local modes of H_i–N_i in 4H-SiC, by charge", "Local modes of H_i–N_i(+1) across hosts"], "method": "Every value is calculated by DFT, and not measured, in the plane-wave PAW program VASP 6.6.1, and is in the meta-GGA r²SCAN unless it's under another method's name. The cell has 96 sites, on the lattice of r²SCAN in our DFT code, with one mean-value k-point, a cutoff of 500 eV and the PAW files C_GW_new, H_GW, N_GW_new and Si. Its charge has a uniform background, and its forces no correction for that. Each run began with a rough one in PBEsol, from neutral atoms, whose mismatch in charge can set off a BRMIX warning there. The form and spin that it starts from were the lowest at this charge in HSE06, in a search of many sites, shapes and spins in our DFT code, on an earlier build, in which this charge is stable for some Fermi levels. That leaves out states whose carrier spreads into the host's bands. Such a search misses a lower form in about 4% of cases. r²SCAN relaxed that start, and moved each light atom (H#1 and N#2) by ±0.02 Å along three axes. The other force constants began as the perfect supercell's in r²SCAN, with guessed springs for new bonds. Those that a local mode needs were then calculated, by further moves along it, until at least 95% of it lay along calculated moves. That analysis is by our own code. To compare methods, the screened hybrid HSE06 and the GGAs PBEsol and RPBE were each set to relax the defect in that cell, and to move it there along the highest of those modes, up to three (only the highest of a degenerate set), allowing for a small change in their shape. All keep that one lattice. Each method's own would change its values. A stretch's anharmonic levels solve Schrödinger's equation on r²SCAN's curve along that mode alone. That leaves out its coupling to bends, rotation and the neighbours' own motion, which matters most for H between two atoms or in a strong hydrogen bond. There is no dispersion term, spin–orbit coupling, temperature or zero-point expansion of the lattice.", "lab_check": "For modes of H, r²SCAN passed a check against 43 measured lines, mostly stretches, in Si, Ge, III–V and II–VI compounds and oxides. Taking the anharmonic fundamental where one is given, it was 3.3% off on average and 12% at worst, and its changes between defects in one host were 15% off, with the right sign in all 61 that were over 3%. Ten of those stretches have only a harmonic value, which was 5% too high on average. With the same anharmonic shifts, HSE06 was about 4% off (mostly too high), PBEsol 6% (mostly too low) and RPBE 3%. For modes of heavier atoms, r²SCAN passed a check against 45 measured lines in semiconductors, with none in an oxide. It found no mode for one. Its harmonic values of the rest were 2.0% off on average and 9% at worst, and its changes between defects in one host were 8% off, with the right sign in 269 of the 270 that were over 3%. HSE06 was about 2% off, and PBEsol and RPBE 3 to 4% too low. Over both H and heavier atoms, 45 isotope shifts were 4.6% off. Most of the measured lines were read in abstracts, reviews and tables, and no mode in a gap of the host's bands was among them.", "known_error": "In 95 defects in oxides, nitrides and other crystals with wide gaps, a cell of about twice this size changed local modes by 0.5% on average and 2.6% at most, but for one that relaxed otherwise. A 2×2×2 k-mesh changed those of about 120 defects by 0.2% on average and 3% at most. Harder PAW files at 950 eV changed 115 defects' modes by 0.5% on average and 7% at most. Moving every atom changed three defects' by at most 0.2%. A mode near a band's edge can count as local in one cell and not in another, and one can be missed if it's weakly localised, above all in a gap, or if it lies mostly on a displaced neighbour. Under 1,000 cm⁻¹ HSE06's values, which come from its forces, are now and then rough. ", "definitions": "A local mode here lies outside the perfect crystal's phonon bands (over 1% above their top, or in a gap and 2.5% clear of them), and has at least 30% of its kinetic energy on the light atoms and their neighbours. The defect's other atoms may have modes of their own, which are given apart, and only where they were calculated and lie over 2% above the bands. The point group is that of the atoms within about 3 Å of the defect, to 0.05 Å. Modes that it makes degenerate are given as one, at their mean, since the cell's shape and its k-points can split them, and can lower the point group too. Wavenumbers are harmonic unless they're called anharmonic, and are for each element's commonest isotope. Whether a mode shows in infrared absorption or Raman scattering isn't calculated. A light atom's force constants and own wavenumbers are with every other atom held, along its three principal axes, and aren't lines of a spectrum. Its quartiles are those of the wavenumbers among which its kinetic energy along that axis is shared once all atoms move. Inside the host's bands these are rough, since they rest mostly on the perfect crystal's force constants, and are no sharp lines. A small v is a vacancy.", "structure_in_r²SCAN": {"shape": "One H lies between the sites, with 1 C at 1.09 Å. One N lies 0.71 Å from a 4-fold site of C, with 1 C at 1.35 Å and 2 Si at 1.75 to 1.76 Å. Those two atoms are 1.98 Å apart. Of the host's other atoms, these have drawn apart: C–Si from 1.88 to 2.72 Å.", "point_group": "Cs", "atoms_Å": {"H#1": "0.000 0.000 0.000", "N#2": "1.695 0.975 0.310", "C#3": "0.610 0.357 0.831", "Si#4": "2.926 1.691 1.321", "Si#5": "1.344 0.774 -1.404", "Si#6": "1.111 -1.308 1.494", "Si#7": "-0.581 1.620 1.498"}, "largest_force_left_eV/Å": 0.004}, "electrons_in_r²SCAN": {"net_spin_μB": 1, "moments_in_the_atoms'_spheres_μB": {"N#2": 0.34, "C#3": 0.11}, "least_gap_within_one_spin_at_the_k_point_eV": 0.89, "energies_of_other_net_spins_above_it_unrelaxed_eV": {"3 μB": 3.0}}, "top_of_the_host's_phonon_bands_in_r²SCAN": "956 cm⁻¹, from the force constants of a perfect cell of 160 sites. Those lack the long-range field of the longest longitudinal optical waves, which may lie higher, or in a gap. Without that field a gap among the optical bands can also close, and a mode in it then isn't listed.", "local_modes": [{"r²SCAN_wavenumber_cm⁻¹": 2993, "degeneracy": 1, "lies": "213% above the host's phonon bands", "motion": "It mainly stretches C#3–H#1.", "shares_of_its_kinetic_energy": {"H#1": 0.93, "C#3": 0.07}, "moves_for_a_longest_of_1": {"H#1": "-0.58 -0.34 -0.74", "C#3": "0.04 0.02 0.06"}, "changes_of_bonds_with_those_moves": {"H#1–C#3": 1.08}, "direction_of_H#1's_move": "42° from the c axis", "isotopes_in_r²SCAN": [{"change": "D in place of H at H#1", "wavenumber_cm⁻¹": 2190, "shift_cm⁻¹": -802.6, "ratio_of_H's_to_D's": 1.366}, {"change": "¹³C in place of ¹²C at C#3", "wavenumber_cm⁻¹": 2985, "shift_cm⁻¹": -7.7}], "anharmonic_in_r²SCAN": {"fundamental_cm⁻¹": 2851, "change_from_the_harmonic_%": -4.7, "first_overtone_cm⁻¹": 5560, "fundamental_with_D_cm⁻¹": 2114, "ratio_of_H's_to_D's": 1.348, "change_in_C#3–H#1_in_Å_and_energy_in_eV": ["-0.280 2.228", "-0.140 0.402", "0.000 0.000", "0.140 0.228", "0.280 0.705", "0.420 1.243"]}, "by_method_cm⁻¹": {"r²SCAN": 2993, "HSE06": 3006, "PBEsol": 2836, "RPBE": 2893}, "methods'_range_as_%_of_their_mean": 5.8}, {"r²SCAN_wavenumber_cm⁻¹": 1535, "degeneracy": 1, "lies": "61% above the host's phonon bands", "motion": "H#1 moves across its bond to C#3: a bend, or wag.", "shares_of_its_kinetic_energy": {"H#1": 0.89, "N#2": 0.08, "C#3": 0.03}, "moves_for_a_longest_of_1": {"H#1": "0.67 0.37 -0.64", "N#2": "-0.06 -0.04 -0.03", "C#3": "0.01 0.01 0.05"}, "direction_of_H#1's_move": "50° from the c axis", "isotopes_in_r²SCAN": [{"change": "D in place of H at H#1", "wavenumber_cm⁻¹": 1154, "shift_cm⁻¹": -380.6, "ratio_of_H's_to_D's": 1.33}, {"change": "¹⁵N in place of ¹⁴N at N#2", "wavenumber_cm⁻¹": 1531, "shift_cm⁻¹": -3.7}, {"change": "¹³C in place of ¹²C at C#3", "wavenumber_cm⁻¹": 1533, "shift_cm⁻¹": -1.8}], "by_method_cm⁻¹": {"r²SCAN": 1535, "HSE06": 1527, "PBEsol": 1443, "RPBE": 1479}, "methods'_range_as_%_of_their_mean": 6.1}, {"r²SCAN_wavenumber_cm⁻¹": 1386, "degeneracy": 1, "lies": "45% above the host's phonon bands", "motion": "It mainly stretches C#3–N#2.", "shares_of_its_kinetic_energy": {"C#3": 0.52, "N#2": 0.46}, "moves_for_a_longest_of_1": {"H#1": "0.32 0.18 -0.55", "N#2": "0.71 0.40 -0.31", "C#3": "-0.79 -0.44 0.43"}, "changes_of_bonds_with_those_moves": {"N#2–C#3": 1.87, "N#2–Si#4": -0.52, "N#2–Si#5": -0.1}, "direction_of_N#2's_move": "69° from the c axis", "isotopes_in_r²SCAN": [{"change": "¹⁵N in place of ¹⁴N at N#2", "wavenumber_cm⁻¹": 1364, "shift_cm⁻¹": -21.4}, {"change": "¹³C in place of ¹²C at C#3", "wavenumber_cm⁻¹": 1358, "shift_cm⁻¹": -27.6}], "by_method_cm⁻¹": {"r²SCAN": 1386, "HSE06": 1434, "PBEsol": 1365, "RPBE": 1357}, "methods'_range_as_%_of_their_mean": 5.6}, {"r²SCAN_wavenumber_cm⁻¹": 1090, "degeneracy": 1, "lies": "14% above the host's phonon bands", "motion": "H#1 moves across its bond to C#3: a bend, or wag.", "shares_of_its_kinetic_energy": {"H#1": 0.94, "C#3": 0.03}, "moves_for_a_longest_of_1": {"H#1": "0.49 -0.87 0.01"}, "direction_of_H#1's_move": "90° from the c axis", "isotopes_in_r²SCAN": [{"change": "D in place of H at H#1", "no_value": "It then mixes with other modes, or no longer counts as local."}, {"change": "¹³C in place of ¹²C at C#3", "wavenumber_cm⁻¹": 1089, "shift_cm⁻¹": -1.0}]}, {"r²SCAN_wavenumber_cm⁻¹": 653, "degeneracy": 1, "lies": "in the gap between the host's phonon bands, from 627 to 740 cm⁻¹", "shares_of_its_kinetic_energy": {"C#3": 0.34, "Si#7": 0.12, "Si#6": 0.11, "N#2": 0.09, "Si#5": 0.06, "H#1": 0.03}, "moves_for_a_longest_of_1": {"H#1": "-0.11 -0.10 0.99", "N#2": "-0.29 -0.16 0.31", "C#3": "-0.05 -0.04 0.94", "Si#5": "0.05 0.03 -0.25", "Si#6": "-0.08 0.29 -0.18", "Si#7": "0.19 -0.22 -0.20"}, "changes_of_bonds_with_those_moves": {"N#2–Si#5": 0.46}, "isotopes_in_r²SCAN": [{"change": "D in place of H at H#1", "no_value": "It then mixes with other modes, or no longer counts as local."}, {"change": "¹⁵N in place of ¹⁴N at N#2", "wavenumber_cm⁻¹": 651, "shift_cm⁻¹": -1.9}, {"change": "¹³C in place of ¹²C at C#3", "wavenumber_cm⁻¹": 645, "shift_cm⁻¹": -8.0}]}], "light_atoms_in_r²SCAN": [{"atom": "H#1", "neighbours_Å": {"C#3": 1.091}, "principal_axes": [{"axis": "-0.59 -0.34 -0.73", "force_constant_eV/Å²": 31.1, "own_wavenumber_cm⁻¹": 2895, "quartiles_cm⁻¹": [2990, 2990, 2990]}, {"axis": "-0.64 -0.35 0.68", "force_constant_eV/Å²": 8.05, "own_wavenumber_cm⁻¹": 1473, "quartiles_cm⁻¹": [1540, 1540, 1540]}, {"axis": "0.49 -0.87 0.01", "force_constant_eV/Å²": 4.25, "own_wavenumber_cm⁻¹": 1071, "quartiles_cm⁻¹": [1090, 1090, 1090]}], "harmonic_zero_point_energy_saved_by_D_meV": 97}, {"atom": "N#2", "neighbours_Å": {"C#3": 1.353, "Si#4": 1.746, "Si#5": 1.761}, "principal_axes": [{"axis": "0.86 0.49 -0.12", "force_constant_eV/Å²": 58.9, "own_wavenumber_cm⁻¹": 1070, "quartiles_cm⁻¹": [520, 940, 1390]}, {"axis": "0.11 0.07 0.99", "force_constant_eV/Å²": 35.2, "own_wavenumber_cm⁻¹": 827, "quartiles_cm⁻¹": [610, 890, 920]}, {"axis": "0.50 -0.87 0.00", "force_constant_eV/Å²": 6.52, "own_wavenumber_cm⁻¹": 356, "quartiles_cm⁻¹": [260, 320, 390]}]}], "bonds_by_method_Å": {"H#1–C#3": {"r²SCAN": 1.091, "HSE06": 1.094, "PBEsol": 1.112, "RPBE": 1.103}, "N#2–C#3": {"r²SCAN": 1.353, "HSE06": 1.345, "PBEsol": 1.355, "RPBE": 1.361}}, "host_crystal": {"primitive_cell_Å": ["3.0779 0.0000 0.0000", "-1.5390 2.6655 0.0000", "0.0000 0.0000 10.0772"], "supercell_matrices": {"96 sites": [[4, 2, 0], [-2, 2, 0], [1, 2, 1]]}}, "run_times": ["r²SCAN relaxation, force constants and local modes, in VASP, in the small cell (98 atoms): 3,911 s on 16 vCPUs (AMD EPYC).", "HSE06 relaxation and displacements, in VASP, in the small cell (98 atoms): 2,639 s on 32 vCPUs (AMD EPYC).", "PBEsol relaxation and displacements, in VASP, in the small cell (98 atoms): 529 s on 16 vCPUs (AMD EPYC).", "RPBE relaxation and displacements, in VASP, in the small cell (98 atoms): 354 s on 16 vCPUs (AMD EPYC).", "r²SCAN single point at another spin, in VASP, in the small cell (98 atoms): 150 s on 16 vCPUs (Intel Xeon)."]}